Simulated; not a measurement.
{"property": "how strain changes a point defect's energies", "host": "zinc-blende CdTe", "formula": "CdTe", "defect": "P on a site of Te", "symbol": "P_Te", "method": "Plane-wave PAW DFT, in a supercell of 256 sites with one k-point away from Γ, Gaussian smearing of 0.01 eV and no symmetry, at 0 K and without vibrations, dispersion or spin–orbit coupling. Each charge starts from its own lowest site, structure and spin, which a search of many sites, rebonded shapes and random moves had found in r²SCAN and HSE06, without strain and with an older build. HSE06 relaxed the atoms to 0.005 eV/Å without strain, and to 0.01 at each strain of the series. DD-r²SCAN and r²SCAN each moved the atoms again, without strain. Each method has its own lattice and elastic constants, and its cutoff's middle is 390 eV in HSE06, 450 eV in DD-r²SCAN and 450 eV in r²SCAN. DD-r²SCAN is a dielectric-dependent global hybrid on r²SCAN, whose 13.3% of exact exchange is the inverse of r²SCAN's optical permittivity. Each relaxed cell was searched for lower electronic states. A strained one starts from the unstrained structure and magnetic order, so another form may come lower under strain. Dipoles come from the stress less the perfect supercell's, averaged over the defect's own symmetry. Charged formation energies have Kumagai and Oba's correction, with r²SCAN's static permittivity and its slope in the strain. Their dipoles take the band edge's own slope, in place of the program's estimated offset.", "known_error": "Against measurements, and as a share of their mean size, HSE06 missed the volumes of 12 dopants in Si, Ge, GaAs and diamond by 20% on average, the pressure shifts of 16 levels in Si, Ge, GaAs and InP by 19%, and the traceless dipoles of 6 defects in Si and diamond by 26%, with every clear sign right. Most of those levels' shifts are largely the band's own. No other host was checked, and so no oxide or nitride.", "definitions": "Strain and stress are positive in tension. The conventional cell's a lies along x and its b in the plane of x and y, and tensors are listed as xx, yy, zz, yz, xz and xy. The elastic dipole is minus the formation energy's slope in the strain, with the atoms' chemical potentials fixed. The relaxation volume is that energy's slope in the pressure, where 1 Å³ is 6.24 meV/GPa. It's the crystal's change of volume at a fixed number of sites. An atom's listed neighbours are only its nearest, and may leave out bonds that are over about a tenth longer. A charged defect's values depend on where its electrons go, and have the Fermi level tied to the valence band's top unless they name the conduction band. Where a strain splits either edge, dipoles and slopes take its mean, while the series takes the highest valence state and the lowest conduction one. Under biaxial strain the crystal is a film on the named plane with a free face, and under uniaxial stress a bar along the named direction with free sides, both by linear elasticity.", "notes": ["By the search it can also take the charge +1, at which it wasn't strained."], "host_crystal": {"space_group": "F-43m", "a_b_c_Å": {"HSE06": [6.564, 6.564, 6.564], "DD-r²SCAN": [6.542, 6.542, 6.542], "r²SCAN": [6.557, 6.557, 6.557]}, "volume_per_atom_Å3": {"HSE06": 35.35, "DD-r²SCAN": 34.99, "r²SCAN": 35.25}, "bulk_modulus_GPa": {"HSE06": 40, "DD-r²SCAN": 42, "r²SCAN": 40}, "elastic_constants_in_HSE06_GPa": {"C11": 52, "C12": 33, "C44": 20}, "band_gap_eV": {"HSE06": 1.5, "DD-r²SCAN": 1.83, "r²SCAN": 1.17}, "gap_under_pressure_meV_per_GPa": {"HSE06": 86.0, "DD-r²SCAN": 83.7, "r²SCAN": 79.7}, "dipole_to_add_per_unit_charge_for_the_conduction_band_in_HSE06_eV": [3.4, 3.4, 3.4, 0.0, 0.0, 0.0]}, "states": [{"charge": -1, "net_spin_μB": 0, "structure_in_HSE06": {"point_group_within_0.04_Å": "-43m", "in_words": "One P has 4 Cd at 2.51 Å, and lies on a site of Te, which in the perfect crystal has 4 neighbours at a mean 2.84 Å. The host's other largest moves are Cd by 0.33 Å, Cd by 0.33 Å, Cd by 0.33 Å and Cd by 0.33 Å.", "nearest_atoms_Å": ["P 0.00 0.00 0.00", "Cd 1.45 -1.45 -1.45", "Cd -1.45 1.45 -1.45", "Cd -1.45 -1.45 1.45", "Cd 1.45 1.45 1.45"]}, "Bader_charges_and_volumes_in_HSE06": "P -0.84 e and 31.8 Å³; the perfect host's Cd +0.63 e and 24.9 Å³; the perfect host's Te -0.63 e and 45.7 Å³", "elastic_dipole_eV": {"HSE06": [-5.7, -5.7, -5.7, 0.0, 0.0, 0.0], "DD-r²SCAN": [-6.1, -6.1, -6.1, 0.0, 0.0, 0.0], "r²SCAN": [-6.0, -6.0, -6.0, 0.0, 0.0, 0.0]}, "relaxation_volume_Å3": {"HSE06": -23.3, "DD-r²SCAN": -23.2, "r²SCAN": -23.8}, "relaxation_volume_with_the_Fermi_level_at_the_conduction_band_Å3": {"HSE06": -37.1, "DD-r²SCAN": -36.7, "r²SCAN": -36.6}, "slopes_of_the_formation_energy": {"meV_per_%_of_biaxial_strain": {"(0 0 1)": {"HSE06": 40, "DD-r²SCAN": 40, "r²SCAN": 39}}, "meV_per_%_of_strain_under_uniaxial_stress": {"[1 1 0]": {"HSE06": 20, "DD-r²SCAN": 20, "r²SCAN": 20}}}}], "agreement_of_the_methods": "Each of the defect's volumes and slopes has 3 methods. Of the 4 that aren't close to zero, they agree on every sign, and their range is a median 2% of the largest size.", "series_in_HSE06": {"hydrostatic_pressure": {"volume_change_%": [-1.5, 0.0, 1.5], "pressure_GPa": [0.61, 0.0, -0.57], "band_gap_eV": [1.552, 1.501, 1.45], "charge_-1": {"change_in_formation_energy_meV": [-89, 0, 84], "mean_distance_from_P_to_its_4_nearest_Cd_Å": [2.501, 2.512, 2.523]}}, "biaxial_strain_on_(0 0 1)": {"strain_%": [-2.0, -1.0, 0.0, 1.0, 2.0], "stress_GPa": [-0.88, -0.43, 0.0, 0.41, 0.79], "volume_change_per_unit_strain": 0.7, "band_gap_eV": [1.487, 1.497, 1.501, 1.427, 1.356], "rise_of_the_valence_top_beyond_its_mean_slope_meV": [56, 27, 0, 48, 92], "what_spin–orbit_coupling_would_add_to_that_rise_meV": [2, 1, 0, -23, -43], "charge_-1": {"change_in_formation_energy_meV": [-137, -67, 0, -8, -11], "mean_distance_from_P_to_its_4_nearest_Cd_Å": [2.502, 2.507, 2.512, 2.517, 2.523]}}, "uniaxial_stress_along_[1 1 0]": {"strain_%": [-1.0, 0.0, 1.0], "stress_GPa": [-0.42, 0.0, 0.41], "volume_change_per_unit_strain": 0.35, "band_gap_eV": [1.472, 1.501, 1.464], "rise_of_the_valence_top_beyond_its_mean_slope_meV": [40, 0, 24], "what_spin–orbit_coupling_would_add_to_that_rise_meV": [-18, 0, -5], "charge_-1": {"change_in_formation_energy_meV": [-60, 0, -4], "mean_distance_from_P_to_its_4_nearest_Cd_Å": [2.51, 2.512, 2.515]}}}, "run_times": ["HSE06 relaxation and search for lower states of the perfect supercell, in the DFT code (256 atoms): 171 s on one H100.", "HSE06 relaxation and search for lower states, in the DFT code (256 atoms): 174 s on one H100.", "HSE06 relaxations and searches for lower states under strain of the perfect supercell, in the DFT code, 3 runs (256 atoms): 313 to 651 s each on one H100.", "HSE06 relaxations and searches for lower states under strain, in the DFT code (256 atoms): 1,321 s on one H100.", "DD-r²SCAN relaxation and search for lower states of the perfect supercell, in the DFT code (256 atoms): 246 s on one H100.", "DD-r²SCAN relaxation and search for lower states, in the DFT code (256 atoms): 254 s on one H100.", "r²SCAN relaxation and search for lower states of the perfect supercell, in the DFT code (256 atoms): 874 s on 32 vCPUs (Intel Xeon).", "r²SCAN relaxation and search for lower states, in the DFT code (256 atoms): 696 s on 32 vCPUs (Intel Xeon 6975P-C)."]}